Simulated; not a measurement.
{"series": "Ordered monolayers: R = biphenyl-4-yl; bare Pt(111); 4.28 molecules per nm²", "what_changes": "the head", "about": "These values are gathered from the members' own records, and the series may have further members that aren't given here. A pair of members is compared in the methods that have both. The methods disagree on it if two put it in opposite orders, each by more than any stated margin, and it's otherwise too close to tell if one is within that margin. Signs are counted likewise. A percentage is null where the mean size is within the margin. Agreement between methods doesn't show that they're right.", "quantities": [{"quantity": "the energy of the equation, per molecule, in eV", "methods_and_checks": ["Plane-wave PAW DFT in VASP 6.6.1, at 0 K with no vibrations. rev-vdW-DF2 relaxed the structures, and r²SCAN+rVV10, optB88-vdW and BEEF-vdW are single points on those. These calculations missed our marks against measured monolayers, as their changes of work function are off by 69 to 87%, mostly too negative, and their energies are unchecked. A second, harder search of 55 random layers found a packing over 0.1 eV lower for 3 of them, by up to 0.3 eV (16%). It moved their changes of work function, which depend strongly on the packing, by about 0.14 eV (12%) on average, and by up to 1.6 eV."], "members": [{"member": "R–COOH → RCOO* + ½ H₂", "rev-vdW-DF2": -0.89, "r²SCAN+rVV10": -1.06, "optB88-vdW": -1.19, "BEEF-vdW": -0.38}, {"member": "R–PO(OH)₂ → RPO₃H* + ½ H₂", "rev-vdW-DF2": -1.47, "r²SCAN+rVV10": -1.73, "optB88-vdW": -1.83, "BEEF-vdW": -0.7}, {"member": "R–SH → RS* + ½ H₂", "rev-vdW-DF2": -2.0, "r²SCAN+rVV10": -2.22, "optB88-vdW": -2.18, "BEEF-vdW": -1.23}], "agreement": {"margin": 0.1, "all methods": {"on_each_member's_sign": {"agree": 3, "disagree": 0}, "on_each_pair's_order": {"agree": 3, "disagree": 0}}, "r²SCAN+rVV10 against rev-vdW-DF2": {"on_each_member's_sign": {"agree": 3, "disagree": 0}, "on_each_pair's_order": {"agree": 3, "disagree": 0}, "mean_difference": -0.217, "mean_absolute_difference_as_percent_of_the_mean_size": 14.9, "mean_absolute_difference_in_changes_between_members_as_percent_of_their_mean_size": 8.1}, "optB88-vdW against rev-vdW-DF2": {"on_each_member's_sign": {"agree": 3, "disagree": 0}, "on_each_pair's_order": {"agree": 3, "disagree": 0}, "mean_difference": -0.28, "mean_absolute_difference_as_percent_of_the_mean_size": 19.3, "mean_absolute_difference_in_changes_between_members_as_percent_of_their_mean_size": 16.2}, "BEEF-vdW against rev-vdW-DF2": {"on_each_member's_sign": {"agree": 3, "disagree": 0}, "on_each_pair's_order": {"agree": 3, "disagree": 0}, "mean_difference": 0.683, "mean_absolute_difference_as_percent_of_the_mean_size": 47.0, "mean_absolute_difference_in_changes_between_members_as_percent_of_their_mean_size": 23.4}}}, {"quantity": "the change of work function, in eV", "methods_and_checks": ["Plane-wave PAW DFT in VASP 6.6.1, at 0 K with no vibrations. rev-vdW-DF2 relaxed the structures, and r²SCAN+rVV10, optB88-vdW and BEEF-vdW are single points on those. These calculations missed our marks against measured monolayers, as their changes of work function are off by 69 to 87%, mostly too negative, and their energies are unchecked. A second, harder search of 55 random layers found a packing over 0.1 eV lower for 3 of them, by up to 0.3 eV (16%). It moved their changes of work function, which depend strongly on the packing, by about 0.14 eV (12%) on average, and by up to 1.6 eV."], "members": [{"member": "R–COOH → RCOO* + ½ H₂", "rev-vdW-DF2": -2.34, "r²SCAN+rVV10": -2.35, "optB88-vdW": -2.26, "BEEF-vdW": -2.17}, {"member": "R–PO(OH)₂ → RPO₃H* + ½ H₂", "rev-vdW-DF2": -2.11, "r²SCAN+rVV10": -2.09, "optB88-vdW": -2.05, "BEEF-vdW": -1.92}, {"member": "R–SH → RS* + ½ H₂", "rev-vdW-DF2": -2.28, "r²SCAN+rVV10": -2.27, "optB88-vdW": -2.22, "BEEF-vdW": -2.1}], "agreement": {"margin": 0.3, "all methods": {"on_each_member's_sign": {"agree": 3, "disagree": 0}, "on_each_pair's_order": {"agree": 0, "disagree": 0, "too_close_to_tell": 3}}, "r²SCAN+rVV10 against rev-vdW-DF2": {"on_each_member's_sign": {"agree": 3, "disagree": 0}, "on_each_pair's_order": {"agree": 0, "disagree": 0, "too_close_to_tell": 3}, "mean_difference": 0.00667, "mean_absolute_difference_as_percent_of_the_mean_size": 0.6, "mean_absolute_difference_in_changes_between_members_as_percent_of_their_mean_size": null}, "optB88-vdW against rev-vdW-DF2": {"on_each_member's_sign": {"agree": 3, "disagree": 0}, "on_each_pair's_order": {"agree": 0, "disagree": 0, "too_close_to_tell": 3}, "mean_difference": 0.0667, "mean_absolute_difference_as_percent_of_the_mean_size": 3.0, "mean_absolute_difference_in_changes_between_members_as_percent_of_their_mean_size": null}, "BEEF-vdW against rev-vdW-DF2": {"on_each_member's_sign": {"agree": 3, "disagree": 0}, "on_each_pair's_order": {"agree": 0, "disagree": 0, "too_close_to_tell": 3}, "mean_difference": 0.18, "mean_absolute_difference_as_percent_of_the_mean_size": 8.0, "mean_absolute_difference_in_changes_between_members_as_percent_of_their_mean_size": null}}}]}